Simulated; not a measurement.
{"series": "Competing phases: perovskite SrTiO₃ with 4 M for Ti in 8 formula units, with its cations in a quasi-random order, stress-free", "what_changes": "M", "about": "These values are gathered from the members' own records, and the series may have further members that aren't given here. A pair of members is compared in the methods that have both. The methods disagree on it if two put it in opposite orders, each by more than any stated margin, and it's otherwise too close to tell if one is within that margin. Signs are counted likewise. A percentage is null where the mean size is within the margin. Agreement between methods doesn't show that they're right.", "quantities": [{"quantity": "its energy over the compounds into which it could split, in meV per formula unit", "methods_and_checks": ["DFT in VASP at 0 K, in small ordered cells, from structures that the learned potential PET-MAD proposed. Each functional has its own relaxations, but for HSE06, which is on the r²SCAN+rVV10 structures. For such cells it has no check against measurements. A doped cell is one arrangement in one shape of cell, either of which can decide the sign of a change."], "members": [{"member": "Hf", "note": "As the cell repeats, its added Hf atoms form an endless network of sites under 4 Å apart.", "r²SCAN+rVV10": 78.5, "PBEsol": 79.1, "LDA": 89.2, "HSE06": 78.9}, {"member": "Sn", "note": "As the cell repeats, its added Sn atoms form an endless network of sites under 4 Å apart.", "r²SCAN+rVV10": 40.7, "PBEsol": 47.4, "LDA": 49.4, "HSE06": 45.5}, {"member": "Zr", "note": "As the cell repeats, its added Zr atoms form an endless network of sites under 4 Å apart.", "r²SCAN+rVV10": 93.1, "PBEsol": 86.5, "LDA": 99.7, "HSE06": 88.6}], "agreement": {"margin": 1.5, "all methods": {"on_each_member's_sign": {"agree": 3, "disagree": 0}, "on_each_pair's_order": {"agree": 3, "disagree": 0}}, "PBEsol against r²SCAN+rVV10": {"on_each_member's_sign": {"agree": 3, "disagree": 0}, "on_each_pair's_order": {"agree": 3, "disagree": 0}, "mean_difference": 0.233, "mean_absolute_difference_as_percent_of_the_mean_size": 6.5, "mean_absolute_difference_in_changes_between_members_as_percent_of_their_mean_size": 25.4}, "LDA against r²SCAN+rVV10": {"on_each_member's_sign": {"agree": 3, "disagree": 0}, "on_each_pair's_order": {"agree": 3, "disagree": 0}, "mean_difference": 8.67, "mean_absolute_difference_as_percent_of_the_mean_size": 12.2, "mean_absolute_difference_in_changes_between_members_as_percent_of_their_mean_size": 7.8}, "HSE06 against r²SCAN+rVV10": {"on_each_member's_sign": {"agree": 3, "disagree": 0}, "on_each_pair's_order": {"agree": 3, "disagree": 0}, "mean_difference": 0.233, "mean_absolute_difference_as_percent_of_the_mean_size": 4.6, "mean_absolute_difference_in_changes_between_members_as_percent_of_their_mean_size": 17.7}}}]}